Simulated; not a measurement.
{"material": "Pm-3m ZrRh₃(110) on Fddd Sc₂Se₃(001)", "family": "metals on semiconductors and insulators", "design": {"substrate": "Sc2Se3", "film": "ZrRh3", "fit": 1}, "method": "One abrupt interface between two stoichiometric slabs in vacuum, at 0 K, with the film strained to the substrate. Each crystal was relaxed beforehand in r²SCAN+rVV10 in VASP. The learned potential PET-MAD ranked its faces and endings, and with D3 chose the arrangement, and but for a ferromagnet set the film's thinning and inner displacements and each slab's far face, which DFT holds as they are. r²SCAN+rVV10 in our DFT code (PAW, 480 eV, dipole correction) relaxed up to 6 Å on each side of the interface, and the same atoms of each slab alone, for up to three pairs of endings. The values are those of the pair with the highest work of separation less what its two cuts cost in the potential. Band edges are those of the unstrained bulk crystals in HSE06, plus any spin–orbit shift from r²SCAN in VASP, lined up by the atoms' potentials in each slab's middle, and followed to the interface along any field there.", "check_against_measurements": {"summary": "The barriers were compared with published measurements on 249 pairs, whatever face was measured and with a pair's two barriers related by its measured gap, and were 0.45 eV off for electrons and 0.53 for holes (root mean square), with the largest misses on wide gaps. Their differences between two substrates under one metal beat predicting none, though for electrons only narrowly without the gaps of over 5 eV, but those between two metals on one substrate didn't: they were 0.44 eV off against 0.38, though 70% of those measured at 0.2 eV or more had the right sign. The works were compared with those of 62 pairs, mostly from liquid drops on ceramics or glass and then raised by 28% (the median by which the solid metals' calculated surface energies exceed their liquids' measured surface tensions), and were 0.76 J/m² too high on average, most of all on nitrides, SiC and diamond, and their differences were worse than predicting none (1.04 against 0.54 J/m²). The dipole is unchecked. Where two metals' barriers were calculated to differ by 0.65 eV or more, the measured difference was typically a third of that, so a ranking of metals is the calculation's, and may not hold in real contacts. The 25 electron barriers that were calculated at 0.6 eV or less, with 1.5 eV or more for holes, were 0.5 eV too low on average. About a fifth of the library was added after this comparison: most of its magnets, ordered alloys and semimetals, every crystal of over 24 atoms, and those with Pr, Nd or a noble gas. Eleven electron barriers with those metals, seven of them Cr's, were then 0.77 eV off, or 0.43 without Cr on BN, which was 2.2 eV too low. Three more were stopped unfinished.", "properties": {"electron barrier": {"bar": "missed, with an error in a change of substrate of 0.63 eV, against a bar of 0.40 and 1.31 for predicting no change", "least_change_taken_as_resolved": "0.65 eV"}, "hole barrier": {"bar": "missed, with an error in a change of substrate of 0.80 eV, against a bar of 0.40 and 1.71 for predicting no change", "least_change_taken_as_resolved": "0.8 eV"}}, "failed": {"a barrier's change between two metals on one substrate": "an error of 0.44 eV, against a bar of 0.40 and 0.38 for predicting no change", "work of separation": "an error in a change of 1.04 J/m², against a bar of 0.45 and 0.54 for predicting no change"}}, "known_limit": "Against measurements of liquid metals on crystals with a gap, this method's works of separation did worse than predicting no change. They are those of ideal, clean faces, and can be many times the measured ones, above all on diamond, SiC and nitrides. Where a line on other endings gives only their values, their warnings weren't printed. Such an ending may have a field, charge in its bands, next to no gap or rearranged atoms, as about half of those in a test of junctions did. Our DFT code often warns that a k-mesh, which is shifted off Γ, lacks the crystal's symmetry. For 107 bulk crystals with that warning, the HSE06 gaps were within 0.1 eV of VASP's. Its effect on the slabs is untested.", "warnings": ["Nothing tests whether the two crystals would react, or whether this interface could be grown. Other faces, endings or oxygen contents can give very different values."], "caution": "Some of these results are doubtful; see the notes after them.", "substrate": {"formula": "Sc2Se3", "space_group": "Fddd", "lattice_lengths_A": [7.689, 10.84, 23.003], "face": "(001)", "cells_in_the_ending": 1, "outer_planes_before_relaxing": "ScSe₂, Sc₂Se₂ at 1.9 Å", "hse06_gap_eV": 1.25, "spin_orbit_coupling_included": true, "bare_ionisation_energy_eV": 5.45, "bare_electron_affinity_eV": 4.2}, "film": {"formula": "ZrRh3", "space_group": "Pm-3m", "lattice_lengths_A": [3.922, 3.922, 3.922], "face": "(110)", "cells_in_the_ending": 1, "outer_planes_before_relaxing": "Rh₂, ZrRh at 1.4 Å, Rh₂ at 2.8 Å", "bare_work_function_eV": 4.45}, "fit": "2 cells of ZrRh₃(110) on 1 of Sc₂Se₃(001), with [1-1-1] along [110], in 41.7 Å² and 80 atoms; the film is strained by −2.0% and −2.3% in the plane and +1.7% along its normal", "values": {"electron_barrier_eV": 0.31, "hole_barrier_eV": 0.94, "work_of_separation_J_per_m2": 2.43, "shortest_distance_across_A": 2.59, "interface_dipole_eV": -0.07}, "standard_errors": {"electron_barrier_eV": 0.2, "hole_barrier_eV": 0.2}, "definitions": {"electron_barrier_eV": "The substrate's conduction edge less the Fermi level.", "hole_barrier_eV": "The Fermi level less the substrate's valence edge.", "work_of_separation_J_per_m2": "The energy to part the interface into two relaxed slabs, with the film still strained.", "shortest_distance_across_A": "The shortest distance between an atom of the substrate and one of the film.", "interface_dipole_eV": "How far joining raises the film's levels against the substrate's, from where a common vacuum level puts them.", "standard_errors": "Rough allowances for tied endings, a field in a slab or charge in r²SCAN's bands. They aren't statistical, and leave out the method's own error."}, "search": ["the learned potential PET-MAD, with D3's dispersion, relaxed 32 placings of 2 pairs of endings, and has a work of separation of 2.60 J/m² for this one", "Sc₂Se₃ ends, before relaxing and in one cell of its face, in ScSe₂, Sc₂Se₂ at 1.9 Å", "ZrRh₃ ends, before relaxing and in one cell of its face, in Rh₂, ZrRh at 1.4 Å, Rh₂ at 2.8 Å"], "other_endings": ["in the same DFT with ZrRh₃ ending in ZrRh, Rh₂ at 1.4 Å, ZrRh at 2.8 Å, which ranks 0.65 J/m² behind: electron barrier 0.41 eV, hole barrier 0.84 eV, dipole −0.69 eV and work of separation 1.78 J/m²"], "bonding": "shortest distance across 2.59 Å (Rh–Se, the film's atom first); contacts within 1.17 times their covalent radii and 0.7 Å of both atoms' shortest: Rh–Se 19.2 per nm² at 2.59–2.77 Å, Rh–Sc 12.0 per nm² at 2.70–2.73 Å, Zr–Se 4.8 per nm² at 2.78 Å", "structure": {"cell_A": [[6.645, 0.0, 0.0], [2.197, 6.271, 0.0], [0.0, 0.0, 48.0]], "symbols": "Sc Se Se Sc Se Se Sc Se Se Sc Sc Se Se Sc Se Se Sc Se Se Sc Sc Se Se Sc Se Se Sc Se Se Sc Sc Se Se Sc Se Se Sc Se Se Sc Zr Rh Rh Rh Zr Rh Rh Rh Zr Rh Rh Rh Zr Rh Rh Rh Zr Rh Rh Rh Zr Rh Rh Rh Zr Rh Rh Rh Zr Rh Rh Rh Zr Rh Rh Rh Zr Rh Rh Rh", "substrate_atoms": 40, "positions_from_the_learned_potential_A": [[4.42, 3.14, 6.9], [6.49, 4.61, 6.53], [2.34, 1.65, 6.53], [7.74, 3.14, 8.38], [5.55, 1.52, 8.53], [3.29, 4.76, 8.54], [3.32, 0.01, 8.39], [2.23, 1.61, 10.34], [6.62, 4.67, 10.34], [4.42, 3.14, 10.44], [7.74, 3.14, 12.29], [3.31, 4.67, 12.32], [5.53, 1.6, 12.32], [6.64, 0.0, 14.18], [6.64, 4.69, 14.2], [2.2, 1.58, 14.2], [4.42, 3.14, 14.23], [5.57, 1.55, 16.09], [3.28, 4.72, 16.09], [7.74, 3.14, 16.11], [0.0, 0.0, 18.04], [2.18, 1.58, 18.07], [6.66, 4.69, 18.07], [3.32, 0.0, 19.93], [3.3, 4.72, 19.95], [5.54, 1.55, 19.95], [1.1, 3.14, 19.98], [6.63, 4.74, 21.84], [2.21, 1.53, 21.84], [8.84, 6.27, 21.86], [3.32, 0.0, 23.76], [5.53, 1.55, 23.82], [3.31, 4.73, 23.83], [4.42, 3.14, 25.65], [2.22, 1.58, 25.63], [6.62, 4.7, 25.64], [6.65, 0.01, 25.7], [3.22, 4.64, 27.62], [5.61, 1.64, 27.62], [3.31, 0.01, 27.53], [5.52, 1.58, 41.41], [3.31, 0.02, 41.47], [5.52, 3.94, 40.17], [3.3, 2.37, 40.17], [3.31, 0.02, 38.72], [5.52, 1.59, 38.76], [3.31, 2.37, 37.33], [5.51, 3.94, 37.33], [5.52, 1.59, 35.93], [3.31, 0.02, 35.93], [5.52, 3.94, 34.52], [3.31, 2.37, 34.52], [3.31, 0.02, 33.13], [5.53, 1.59, 33.14], [3.3, 2.36, 31.73], [5.53, 3.95, 31.73], [5.51, 1.57, 30.42], [3.32, 0.02, 30.25], [5.55, 3.92, 28.9], [3.28, 2.38, 28.91], [3.3, 4.72, 41.41], [7.73, 3.15, 41.47], [1.1, 0.8, 40.17], [7.72, 5.5, 40.17], [7.73, 3.16, 38.72], [3.3, 4.72, 38.76], [7.73, 5.51, 37.33], [1.09, 0.8, 37.33], [3.3, 4.72, 35.93], [7.73, 3.16, 35.93], [1.1, 0.8, 34.52], [7.73, 5.51, 34.52], [7.73, 3.16, 33.1], [3.3, 4.72, 33.15], [7.72, 5.5, 31.73], [1.11, 0.81, 31.73], [3.32, 4.74, 30.42], [7.74, 3.15, 30.25], [1.09, 0.84, 28.9], [7.74, 5.47, 28.9]], "relaxed_positions_A": [[4.42, 3.14, 6.9], [6.49, 4.61, 6.53], [2.34, 1.65, 6.53], [7.74, 3.14, 8.38], [5.55, 1.52, 8.53], [3.29, 4.76, 8.54], [3.32, 0.01, 8.39], [2.23, 1.61, 10.34], [6.62, 4.67, 10.34], [4.42, 3.14, 10.44], [7.74, 3.14, 12.29], [3.31, 4.67, 12.32], [5.53, 1.6, 12.32], [6.64, 0.0, 14.18], [6.64, 4.69, 14.2], [2.2, 1.58, 14.2], [4.42, 3.14, 14.23], [5.57, 1.55, 16.09], [3.28, 4.72, 16.09], [7.74, 3.14, 16.11], [0.0, 0.0, 18.04], [2.18, 1.58, 18.07], [6.66, 4.69, 18.07], [3.32, 0.0, 19.93], [3.3, 4.72, 19.95], [5.54, 1.55, 19.95], [1.1, 3.14, 19.98], [6.63, 4.74, 21.84], [2.21, 1.53, 21.84], [8.84, 6.27, 21.86], [3.32, 0.0, 23.78], [5.53, 1.54, 23.83], [3.31, 4.74, 23.83], [4.42, 3.14, 25.66], [2.21, 1.59, 25.65], [6.62, 4.69, 25.65], [6.64, 0.01, 25.71], [3.22, 4.64, 27.63], [5.61, 1.65, 27.63], [3.31, 0.01, 27.54], [5.53, 1.58, 41.39], [3.32, 0.01, 41.46], [5.52, 3.93, 40.16], [3.31, 2.36, 40.16], [3.32, 0.02, 38.71], [5.53, 1.58, 38.75], [3.31, 2.37, 37.31], [5.52, 3.93, 37.32], [5.53, 1.58, 35.92], [3.32, 0.02, 35.92], [5.52, 3.94, 34.51], [3.31, 2.37, 34.51], [3.32, 0.01, 33.11], [5.52, 1.58, 33.12], [3.3, 2.36, 31.72], [5.53, 3.94, 31.71], [5.51, 1.56, 30.41], [3.32, 0.01, 30.24], [5.55, 3.91, 28.89], [3.28, 2.38, 28.89], [3.3, 4.72, 41.39], [7.74, 3.15, 41.46], [1.1, 0.8, 40.16], [7.73, 5.5, 40.16], [7.74, 3.15, 38.71], [3.3, 4.72, 38.75], [7.73, 5.5, 37.31], [1.1, 0.8, 37.32], [3.3, 4.72, 35.92], [7.74, 3.15, 35.92], [1.1, 0.8, 34.51], [7.73, 5.5, 34.51], [7.74, 3.15, 33.1], [3.31, 4.72, 33.12], [7.72, 5.49, 31.72], [1.11, 0.81, 31.72], [3.33, 4.74, 30.4], [7.74, 3.15, 30.25], [1.09, 0.84, 28.88], [7.74, 5.46, 28.88]], "largest_force_eV_per_A": 0.017}, "notes_on_the_results": {"warnings": ["The Fermi level has reached r²SCAN's own conduction band, whose carriers hold it back, so the barriers are less sure. The edges are read just behind the relaxed atoms."]}, "run_times": ["structure search with the learned potential PET-MAD and D3 (80 atoms): 132 s on 16 vCPUs (AMD EPYC).", "r²SCAN+rVV10 potentials and edges of a bulk crystal in our DFT code (20 atoms): 9 s on 16 vCPUs (AMD EPYC).", "HSE06 band edges of a bulk crystal in our DFT code (20 atoms): 35 s on 60 vCPUs (AMD EPYC).", "r²SCAN+rVV10 relaxation of a slab in our DFT code, 5 runs (40 to 80 atoms): 61 to 503 s each on 16 vCPUs (AMD EPYC, Intel Xeon).", "r²SCAN+rVV10 single point of a slab in our DFT code, 5 runs (40 to 80 atoms): 28 to 269 s each on 16 vCPUs (AMD EPYC)."]}